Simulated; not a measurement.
{"material": "Pa-3 PtP₂(100) on P4₂/nmc ZrO₂(001)", "family": "junctions of semiconductors and insulators", "design": {"substrate": "ZrO2 P4_2/nmc", "film": "PtP2", "fit": 1}, "method": "One abrupt interface between two stoichiometric slabs in vacuum, at 0 K, with the film strained to the substrate. Indices are on the axes of each space group's standard setting. Each crystal was relaxed beforehand in r²SCAN+rVV10 in VASP. The learned potential PET-MAD ranked its faces and endings, and with D3 chose the arrangement, and but for magnetic metals and some other magnets set the film's thinning and inner displacements and each slab's far face, which DFT holds as they are. r²SCAN+rVV10 in our DFT code (PAW, 480 eV, dipole correction) relaxed up to 6 Å on each side of the interface, and the same atoms of each slab alone, for up to three pairs of endings. The values are those of the pair with the highest work of separation less the cost of its two cuts, which is the potential's less what the bare slabs gain in DFT. Band edges are those of the unstrained bulk crystals in HSE06, plus any spin–orbit shift from r²SCAN in VASP, lined up by the atoms' potentials in each slab's middle, and followed to the interface along any field there.", "check_against_measurements": {"summary": "The valence offsets were compared with published measurements on 103 pairs, whatever face was measured, and the conduction offsets on 40, many of them derived from measured gaps. They were 0.91 and 0.93 eV off (root mean square). Half of the valence offsets were within 0.38 eV, but 19 missed by over 1 eV, and the worst by 3.9 eV. Sorted afterwards, those with a face that is said to be made neutral by a partly filled plane, or with a warning of a field, did no better than predicting no change, and those with a gap of over 6 eV were about 1.2 eV off. The work and the dipole are unchecked. About a fifth of the library was added after this comparison: most of its magnets, ordered alloys and semimetals, every crystal of over 24 atoms, and those with Pr, Nd or a noble gas.", "properties": {"valence offset": {"bar": "missed, with a mean error in a change of 0.92 eV, against a bar of 0.35 and 1.76 for predicting no change", "least_change_taken_as_resolved": "0.95 eV"}, "conduction offset": {"bar": "missed, with a mean error in a change of 0.70 eV, against a bar of 0.35 and 1.42 for predicting no change", "least_change_taken_as_resolved": "0.95 eV"}}}, "warnings": ["Nothing tests how far the two crystals would react in time, or whether this interface could be grown. Other faces, endings or oxygen contents can give very different values."], "caution": "Some of these results are doubtful; see the notes after them.", "substrate": {"formula": "ZrO2", "space_group": "P4_2/nmc", "lattice_lengths_A": [3.596, 3.596, 5.201], "face": "(001)", "cells_in_the_ending": 1, "outer_planes_before_relaxing": "O, Zr at 1.0 Å, O at 2.1 Å, O at 2.6 Å", "on_the_relaxed_bare_face": "each element's outermost atom lies at a depth of 0.0 Å for O and 0.9 Å for Zr", "hse06_gap_eV": 5.69, "r2scan_rvv10_gap_without_spin_orbit_coupling_eV": 4.58, "spin_orbit_coupling_included": true, "bare_ionisation_energy_eV": 8.9, "bare_electron_affinity_eV": 3.2}, "film": {"formula": "PtP2", "space_group": "Pa-3", "lattice_lengths_A": [5.713, 5.713, 5.713], "face": "(100)", "cells_in_the_ending": 1, "outer_planes_before_relaxing": "P₂, Pt₂ at 0.6 Å, P₂ at 1.3 Å, P₂ at 2.9 Å", "on_the_relaxed_bare_face": "each element's outermost atom lies at a depth of 0.0 Å for P and 0.7 Å for Pt", "note": "The lattice lengths are the unstrained crystal's, and the bare levels the strained film's.", "hse06_gap_eV": 1.76, "r2scan_rvv10_gap_without_spin_orbit_coupling_eV": 1.41, "spin_orbit_coupling_included": true, "bare_ionisation_energy_eV": 6.12, "bare_electron_affinity_eV": 4.37}, "fit": "2 cells of PtP₂(100) on 5 of ZrO₂(001), with [01-1] along [120], in 64.7 Å² and 201 atoms; the film is strained by −0.5% and −0.5% in the plane and +0.3% along its normal", "values": {"valence_offset_eV": 3.66, "conduction_offset_eV": -0.28, "work_of_separation_J_per_m2": 1.17, "shortest_distance_across_A": 1.64, "interface_dipole_eV": 0.88, "alignment": "straddling (type I), with the lower conduction edge in PtP₂ and the higher valence edge in PtP₂"}, "standard_errors": {}, "definitions": {"valence_offset_eV": "The film's valence edge less the substrate's.", "conduction_offset_eV": "The film's conduction edge less the substrate's.", "work_of_separation_J_per_m2": "The energy to part the interface into two relaxed slabs, with the film still strained.", "shortest_distance_across_A": "The shortest distance between an atom of the substrate and one of the film.", "interface_dipole_eV": "How far joining raises the film's levels against the substrate's, from where a common vacuum level puts them."}, "search": ["the learned potential PET-MAD, with D3's dispersion, relaxed 32 placings, and has a work of separation of 1.38 J/m² for this one", "ZrO₂ ends, before relaxing and in one cell of its face, in O, Zr at 1.0 Å, O at 2.1 Å, O at 2.6 Å", "PtP₂ ends, before relaxing and in one cell of its face, in P₂, Pt₂ at 0.6 Å, P₂ at 1.3 Å, P₂ at 2.9 Å"], "other_endings": [], "bonding": "shortest distance across 1.64 Å (P–O, the film's atom first); contacts within 1.17 times their covalent radii and 0.7 Å of both atoms' shortest: P–O 3.1 per nm² at 1.64–1.66 Å, Pt–O 3.1 per nm² at 2.25–2.29 Å, P–Zr 4.6 per nm² at 2.75–3.06 Å, Pt–Zr 3.1 per nm² at 3.04–3.45 Å", "structure": {"cell_A": [[3.596, 7.192, 0.0], [-7.192, 3.596, 0.0], [0.0, 0.0, 53.76]], "symbols": "O Zr O O Zr O O Zr O O Zr O O Zr O O Zr O O Zr O O Zr O O Zr O O Zr O O Zr O O Zr O O Zr O O Zr O O Zr O O Zr O O Zr O O Zr O O Zr O O Zr O O Zr O O Zr O O Zr O O Zr O O Zr O O Zr O O Zr O O Zr O O Zr O O Zr O O Zr O O Zr O O Zr O O Zr O O Zr O P P Pt Pt P P P P Pt Pt P P P P Pt Pt P P P P Pt Pt P P P P Pt Pt P P P P Pt Pt P P P P Pt Pt P P P P Pt Pt P P P P Pt Pt P P P P Pt Pt P P P P Pt Pt P P P P Pt Pt P P P P Pt Pt P P P P Pt Pt P P P P Pt Pt P P P P Pt Pt P P", "substrate_atoms": 105, "positions_from_the_learned_potential_A": [[-1.82, 3.6, 6.71], [-1.81, 5.4, 7.66], [-3.61, 5.4, 8.59], [-1.81, 3.6, 9.33], [-3.61, 3.6, 10.3], [-3.6, 5.4, 11.3], [-1.8, 3.6, 11.91], [-1.8, 5.39, 12.92], [-3.6, 5.39, 13.96], [-1.8, 3.6, 14.48], [-3.6, 3.6, 15.52], [-3.6, 5.39, 16.56], [-1.8, 3.6, 17.08], [-1.8, 5.39, 18.12], [-3.6, 5.42, 19.2], [-1.83, 3.61, 19.72], [-3.6, 3.62, 20.74], [-3.67, 5.4, 21.81], [-1.96, 3.6, 22.43], [-1.8, 5.39, 23.34], [-3.42, 5.94, 24.35], [-1.82, 7.2, 6.71], [-1.81, 9.0, 7.66], [-3.61, 9.0, 8.59], [-1.81, 7.2, 9.33], [-3.61, 7.19, 10.3], [-3.6, 8.99, 11.3], [-1.8, 7.19, 11.91], [-1.8, 8.99, 12.92], [-3.6, 8.99, 13.96], [-1.8, 7.19, 14.48], [-3.6, 7.19, 15.52], [-3.6, 8.99, 16.56], [-1.8, 7.19, 17.08], [-1.8, 8.99, 18.12], [-3.59, 9.0, 19.19], [-1.8, 7.19, 19.71], [-3.56, 7.15, 20.71], [-3.68, 8.97, 21.8], [-1.87, 7.21, 22.33], [-1.92, 9.06, 23.19], [-3.8, 9.13, 24.35], [-5.41, 3.6, 6.71], [-5.41, 5.4, 7.66], [-0.02, 1.81, 8.59], [-5.41, 3.6, 9.33], [3.58, 7.19, 10.3], [-0.01, 1.8, 11.3], [-5.4, 3.6, 11.91], [-5.39, 5.39, 12.92], [0.0, 1.8, 13.96], [-5.39, 3.6, 14.48], [0.0, 0.0, 15.52], [0.0, 1.8, 16.56], [-5.39, 3.6, 17.08], [-5.39, 5.39, 18.12], [0.01, 1.82, 19.14], [-5.4, 3.62, 19.74], [3.58, 7.19, 20.7], [-0.37, 1.79, 21.6], [-5.5, 3.67, 22.39], [-5.28, 5.43, 23.54], [0.0, 1.52, 24.09], [1.78, 3.6, 6.71], [1.78, 5.4, 7.66], [-0.02, 5.4, 8.59], [1.78, 3.6, 9.33], [-0.02, 3.6, 10.3], [-0.01, 5.4, 11.3], [1.8, 3.6, 11.91], [1.8, 5.39, 12.92], [0.0, 5.39, 13.96], [-5.39, 7.19, 14.48], [0.0, 3.6, 15.52], [0.0, 5.39, 16.56], [-5.39, 7.19, 17.08], [1.8, 5.39, 18.12], [-0.0, 5.39, 19.17], [-5.39, 7.2, 19.73], [-0.0, 3.56, 20.67], [-0.09, 5.36, 21.74], [1.59, 3.49, 22.39], [1.59, 5.34, 23.2], [0.0, 5.67, 24.32], [1.78, 7.2, 6.71], [-1.81, 1.8, 7.66], [-3.61, 1.81, 8.59], [1.78, 7.2, 9.33], [-0.02, 7.19, 10.3], [-0.01, 8.99, 11.3], [1.8, 7.19, 11.91], [-1.8, 1.8, 12.92], [-3.6, 1.8, 13.96], [1.8, 7.19, 14.48], [0.0, 7.19, 15.52], [-3.6, 1.8, 16.56], [1.8, 7.19, 17.08], [-1.8, 1.8, 18.12], [-0.0, 8.98, 19.2], [1.78, 7.18, 19.71], [-0.0, 7.23, 20.72], [-0.18, 9.03, 21.78], [1.62, 7.17, 22.36], [-1.75, 1.78, 23.33], [-0.18, 8.49, 24.3], [-0.72, 1.05, 47.05], [0.64, 5.94, 47.05], [-2.53, 4.21, 46.36], [-0.7, 7.73, 46.36], [-2.4, 1.87, 45.93], [-0.2, 4.28, 45.92], [0.68, 1.57, 44.21], [2.08, 6.36, 44.21], [-5.21, 3.26, 43.59], [-1.62, 1.47, 43.59], [-0.32, 8.56, 42.98], [-1.71, 3.77, 42.98], [-0.82, 1.08, 41.38], [0.58, 5.85, 41.38], [-2.51, 4.17, 40.75], [-0.71, 7.76, 40.75], [-2.4, 1.86, 40.11], [-0.21, 4.28, 40.11], [0.69, 1.58, 38.52], [2.09, 6.36, 38.51], [-5.21, 3.27, 37.88], [-1.61, 1.47, 37.88], [-0.32, 8.55, 37.25], [-1.72, 3.78, 37.25], [-0.82, 1.08, 35.65], [0.58, 5.85, 35.65], [-2.51, 4.17, 35.02], [-0.71, 7.76, 35.02], [-2.4, 1.86, 34.38], [-0.21, 4.28, 34.38], [0.69, 1.58, 32.79], [2.09, 6.36, 32.78], [-5.21, 3.27, 32.15], [-1.61, 1.47, 32.15], [-0.32, 8.55, 31.52], [-1.72, 3.78, 31.52], [-0.81, 1.07, 29.94], [0.58, 5.86, 29.93], [-2.52, 4.17, 29.3], [-0.72, 7.77, 29.3], [-2.41, 1.88, 28.75], [-0.21, 4.28, 28.68], [0.69, 1.58, 27.0], [2.05, 6.41, 27.05], [-5.22, 3.26, 26.42], [-1.64, 1.51, 26.57], [-0.23, 8.68, 25.93], [-1.69, 3.74, 25.81], [-2.52, 6.44, 47.05], [-4.75, 4.14, 47.05], [2.86, 6.01, 46.36], [1.09, 2.33, 46.36], [-4.2, 7.27, 45.93], [-2.0, 9.67, 45.92], [-1.12, 6.97, 44.21], [-3.32, 4.56, 44.21], [0.18, 5.06, 43.59], [-3.42, 6.87, 43.59], [1.48, 3.17, 42.98], [-3.51, 9.16, 42.98], [-2.62, 6.47, 41.38], [-4.82, 4.06, 41.38], [2.88, 5.97, 40.75], [1.08, 2.37, 40.75], [-4.2, 7.26, 40.11], [-2.0, 9.67, 40.11], [-1.11, 6.97, 38.52], [-3.3, 4.56, 38.51], [0.19, 5.07, 37.88], [-3.41, 6.86, 37.88], [1.48, 3.16, 37.25], [-3.52, 9.17, 37.25], [-2.62, 6.47, 35.65], [-4.82, 4.06, 35.65], [2.88, 5.97, 35.02], [1.08, 2.37, 35.02], [-4.2, 7.26, 34.38], [-2.0, 9.67, 34.38], [-1.11, 6.97, 32.79], [-3.3, 4.56, 32.78], [0.19, 5.07, 32.15], [-3.41, 6.86, 32.15], [1.48, 3.16, 31.52], [-3.52, 9.17, 31.52], [-2.61, 6.46, 29.94], [-4.81, 4.07, 29.92], [2.88, 5.96, 29.29], [1.09, 2.37, 29.29], [-4.19, 7.26, 28.71], [-2.01, 9.68, 28.68], [-1.13, 6.97, 27.04], [-3.33, 4.54, 27.02], [0.15, 5.05, 26.54], [-3.45, 6.87, 26.57], [1.51, 3.25, 25.88], [-3.46, 9.14, 25.96]], "relaxed_positions_A": [[-1.82, 3.6, 6.71], [-1.81, 5.4, 7.66], [-3.61, 5.4, 8.59], [-1.81, 3.6, 9.33], [-3.61, 3.6, 10.3], [-3.6, 5.4, 11.3], [-1.8, 3.6, 11.91], [-1.8, 5.39, 12.92], [-3.6, 5.39, 13.96], [-1.8, 3.6, 14.48], [-3.6, 3.6, 15.52], [-3.6, 5.39, 16.56], [-1.8, 3.6, 17.08], [-1.8, 5.39, 18.12], [-3.6, 5.41, 19.18], [-1.83, 3.6, 19.7], [-3.6, 3.62, 20.75], [-3.58, 5.4, 21.81], [-1.9, 3.59, 22.44], [-1.75, 5.39, 23.34], [-3.32, 6.05, 24.37], [-1.82, 7.2, 6.71], [-1.81, 9.0, 7.66], [-3.61, 9.0, 8.59], [-1.81, 7.2, 9.33], [-3.61, 7.19, 10.3], [-3.6, 8.99, 11.3], [-1.8, 7.19, 11.91], [-1.8, 8.99, 12.92], [-3.6, 8.99, 13.96], [-1.8, 7.19, 14.48], [-3.6, 7.19, 15.52], [-3.6, 8.99, 16.56], [-1.8, 7.19, 17.08], [-1.8, 8.99, 18.12], [-3.59, 8.98, 19.15], [-1.8, 7.18, 19.69], [-3.57, 7.16, 20.73], [-3.64, 8.99, 21.76], [-1.81, 7.23, 22.3], [-1.9, 9.09, 23.19], [-3.79, 9.1, 24.32], [-5.41, 3.6, 6.71], [-5.41, 5.4, 7.66], [-0.02, 1.81, 8.59], [-5.41, 3.6, 9.33], [3.58, 7.19, 10.3], [-0.01, 1.8, 11.3], [-5.4, 3.6, 11.91], [-5.39, 5.39, 12.92], [0.0, 1.8, 13.96], [-5.39, 3.6, 14.48], [0.0, 0.0, 15.52], [0.0, 1.8, 16.56], [-5.39, 3.6, 17.08], [-5.39, 5.39, 18.12], [0.0, 1.8, 19.1], [-5.4, 3.61, 19.71], [3.57, 7.22, 20.7], [-0.36, 1.8, 21.55], [-5.45, 3.7, 22.34], [-5.17, 5.43, 23.55], [0.13, 1.64, 23.98], [1.78, 3.6, 6.71], [1.78, 5.4, 7.66], [-0.02, 5.4, 8.59], [1.78, 3.6, 9.33], [-0.02, 3.6, 10.3], [-0.01, 5.4, 11.3], [1.8, 3.6, 11.91], [1.8, 5.39, 12.92], [0.0, 5.39, 13.96], [-5.39, 7.19, 14.48], [0.0, 3.6, 15.52], [0.0, 5.39, 16.56], [-5.39, 7.19, 17.08], [1.8, 5.39, 18.12], [-0.01, 5.36, 19.13], [-5.38, 7.18, 19.7], [-0.0, 3.56, 20.68], [-0.04, 5.36, 21.72], [1.7, 3.5, 22.32], [1.64, 5.34, 23.19], [0.05, 5.62, 24.31], [1.78, 7.2, 6.71], [-1.81, 1.8, 7.66], [-3.61, 1.81, 8.59], [1.78, 7.2, 9.33], [-0.02, 7.19, 10.3], [-0.01, 8.99, 11.3], [1.8, 7.19, 11.91], [-1.8, 1.8, 12.92], [-3.6, 1.8, 13.96], [1.8, 7.19, 14.48], [0.0, 7.19, 15.52], [-3.6, 1.8, 16.56], [1.8, 7.19, 17.08], [-1.8, 1.8, 18.12], [-0.0, 8.97, 19.17], [1.77, 7.16, 19.7], [-0.02, 7.25, 20.76], [-0.14, 9.04, 21.76], [1.68, 7.18, 22.37], [-1.71, 1.78, 23.41], [-0.22, 8.4, 24.26], [-0.73, 1.06, 47.01], [0.63, 5.95, 47.02], [-2.54, 4.22, 46.33], [-0.71, 7.74, 46.33], [-2.41, 1.88, 45.89], [-0.21, 4.29, 45.89], [0.67, 1.58, 44.18], [2.07, 6.37, 44.18], [-5.22, 3.27, 43.56], [-1.63, 1.48, 43.56], [-0.33, 8.57, 42.95], [-1.72, 3.78, 42.95], [-0.84, 1.09, 41.35], [0.57, 5.86, 41.35], [-2.52, 4.18, 40.71], [-0.72, 7.77, 40.71], [-2.41, 1.87, 40.08], [-0.22, 4.29, 40.08], [0.68, 1.59, 38.48], [2.08, 6.37, 38.48], [-5.22, 3.28, 37.85], [-1.62, 1.48, 37.85], [-0.33, 8.56, 37.22], [-1.73, 3.78, 37.21], [-0.84, 1.09, 35.62], [0.57, 5.86, 35.62], [-2.52, 4.18, 34.98], [-0.72, 7.77, 34.98], [-2.41, 1.87, 34.35], [-0.22, 4.29, 34.35], [0.68, 1.59, 32.75], [2.08, 6.37, 32.75], [-5.22, 3.28, 32.12], [-1.62, 1.48, 32.12], [-0.33, 8.56, 31.49], [-1.73, 3.78, 31.48], [-0.82, 1.09, 29.9], [0.58, 5.88, 29.89], [-2.53, 4.18, 29.26], [-0.72, 7.78, 29.27], [-2.4, 1.89, 28.67], [-0.22, 4.29, 28.63], [0.68, 1.58, 26.92], [2.07, 6.43, 26.98], [-5.2, 3.26, 26.34], [-1.63, 1.5, 26.44], [-0.23, 8.66, 25.88], [-1.69, 3.75, 25.75], [-2.53, 6.45, 47.01], [-4.76, 4.15, 47.02], [2.85, 6.02, 46.33], [1.08, 2.34, 46.33], [-4.21, 7.28, 45.89], [-2.01, 9.68, 45.89], [-1.13, 6.98, 44.18], [-3.33, 4.57, 44.18], [0.17, 5.07, 43.56], [-3.43, 6.88, 43.56], [1.47, 3.18, 42.95], [-3.52, 9.17, 42.95], [-2.63, 6.48, 41.35], [-4.83, 4.07, 41.35], [2.87, 5.98, 40.71], [1.07, 2.38, 40.71], [-4.21, 7.27, 40.08], [-2.01, 9.68, 40.08], [-1.12, 6.98, 38.48], [-3.31, 4.57, 38.48], [0.18, 5.07, 37.85], [-3.42, 6.87, 37.85], [1.47, 3.17, 37.22], [-3.53, 9.18, 37.21], [-2.63, 6.48, 35.62], [-4.83, 4.07, 35.62], [2.87, 5.98, 34.98], [1.07, 2.38, 34.98], [-4.21, 7.27, 34.35], [-2.01, 9.68, 34.35], [-1.12, 6.98, 32.75], [-3.31, 4.57, 32.75], [0.18, 5.07, 32.12], [-3.42, 6.87, 32.12], [1.47, 3.17, 31.49], [-3.53, 9.18, 31.48], [-2.62, 6.48, 29.89], [-4.82, 4.07, 29.88], [2.88, 5.98, 29.24], [1.08, 2.37, 29.23], [-4.2, 7.27, 28.65], [-2.01, 9.68, 28.63], [-1.12, 6.98, 27.02], [-3.32, 4.53, 26.99], [0.16, 5.06, 26.49], [-3.43, 6.86, 26.51], [1.52, 3.27, 25.84], [-3.43, 9.13, 25.94]], "largest_force_eV_per_A": 0.067}, "notes_on_the_results": {"warnings": ["Alone, the slab of PtP₂ has states deep in its gap, as a face that isn't fully reconstructed does. Its bare levels, the dipole and the work may therefore be far from a real surface's, and so may the line-up where the crystals hardly bond."]}, "run_times": ["structure search with the learned potential PET-MAD and D3 (201 atoms): 418 s on 16 vCPUs (AMD EPYC).", "r²SCAN+rVV10 potentials and edges of a bulk crystal in our DFT code, 2 runs (6 to 12 atoms): 4 s each on 16 vCPUs (AMD EPYC).", "HSE06 band edges of a bulk crystal in our DFT code, 2 runs (6 to 12 atoms): 6 to 7 s each on 16 vCPUs (AMD EPYC).", "r²SCAN+rVV10 relaxation of a slab in our DFT code, 3 runs (96 to 201 atoms): 99 to 548 s each on 16 vCPUs (AMD EPYC, Intel Xeon).", "r²SCAN+rVV10 single point of a slab in our DFT code, 3 runs (96 to 201 atoms): 85 to 747 s each on 16 vCPUs (AMD EPYC, Intel Xeon)."]}